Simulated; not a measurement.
{"material": "P6/mmm YSi₂(11-20) on C2/c BeP₂(110)", "family": "metals on semiconductors and insulators", "design": {"substrate": "BeP2", "film": "YSi2 P6/mmm", "fit": 1}, "method": "One abrupt interface between two stoichiometric slabs in vacuum, at 0 K, with the film strained to the substrate. Indices are on the axes of each space group's standard setting. Each crystal was relaxed beforehand in r²SCAN+rVV10 in VASP. The learned potential PET-MAD ranked its faces and endings, and with D3 chose the arrangement, and but for magnetic metals and some other magnets set the film's thinning and inner displacements and each slab's far face, which DFT holds as they are. r²SCAN+rVV10 in our DFT code (PAW, 480 eV, dipole correction) relaxed up to 6 Å on each side of the interface, and the same atoms of each slab alone, for up to three pairs of endings. The values are those of the pair with the highest work of separation less the cost of its two cuts, which is the potential's less what the bare slabs gain in DFT. Band edges are those of the unstrained bulk crystals in HSE06, plus any spin–orbit shift from r²SCAN in VASP, lined up by the atoms' potentials in each slab's middle, and followed to the interface along any field there.", "check_against_measurements": {"summary": "The barriers were compared with published measurements on 249 pairs, whatever face was measured and with a pair's two barriers related by its measured gap, and were 0.45 eV off for electrons and 0.53 for holes (root mean square), with the largest misses on wide gaps. Their differences between two substrates under one metal beat predicting none, though for electrons only narrowly without the gaps of over 5 eV, but those between two metals on one substrate didn't: they were 0.44 eV off against 0.38, though 70% of those measured at 0.2 eV or more had the right sign. The works were compared with those of 62 pairs, mostly from liquid drops on ceramics or glass and then raised by 28% (the median by which the solid metals' calculated surface energies exceed their liquids' measured surface tensions), and were 0.76 J/m² too high on average, most of all on nitrides, SiC and diamond, and their differences were worse than predicting none (1.04 against 0.54 J/m²). The dipole is unchecked. Where two metals' barriers were calculated to differ by 0.65 eV or more, the measured difference was typically a third of that, so a ranking of metals is the calculation's, and may not hold in real contacts. The 25 electron barriers that were calculated at 0.6 eV or less, with 1.5 eV or more for holes, were 0.5 eV too low on average. About a fifth of the library was added after this comparison: most of its magnets, ordered alloys and semimetals, every crystal of over 24 atoms, and those with Pr, Nd or a noble gas. Eleven electron barriers with those metals, seven of them Cr's, were then 0.77 eV off, or 0.43 without Cr on BN, which was 2.2 eV too low. Three more were stopped unfinished.", "properties": {"electron barrier": {"bar": "missed, with an error in a change of substrate of 0.63 eV, against a bar of 0.40 and 1.31 for predicting no change", "least_change_taken_as_resolved": "0.65 eV"}, "hole barrier": {"bar": "missed, with an error in a change of substrate of 0.80 eV, against a bar of 0.40 and 1.71 for predicting no change", "least_change_taken_as_resolved": "0.8 eV"}}, "failed": {"a barrier's change between two metals on one substrate": "an error of 0.44 eV, against a bar of 0.40 and 0.38 for predicting no change", "work of separation": "an error in a change of 1.04 J/m², against a bar of 0.45 and 0.54 for predicting no change"}}, "known_limit": "Against measurements of liquid metals on crystals with a gap, this method's works of separation did worse than predicting no change. They are those of ideal, clean faces, and can be many times the measured ones, above all on diamond, SiC and nitrides.", "warnings": ["Nothing tests how far the two crystals would react in time, or whether this interface could be grown. Other faces, endings or oxygen contents can give very different values."], "caution": "Some of these results are doubtful; see the notes after them.", "substrate": {"formula": "BeP2", "space_group": "C2/c", "lattice_lengths_A": [10.013, 10.014, 7.905], "face": "(110)", "cells_in_the_ending": 1, "outer_planes_before_relaxing": "P₂, BeP at 0.3 Å, Be₂P₂ at 1.3 Å, BeP₃ at 2.5 Å", "on_the_relaxed_bare_face": "each element's outermost atom lies at a depth of 0.0 Å for P and 0.7 Å for Be", "hse06_gap_eV": 1.55, "r2scan_rvv10_gap_without_spin_orbit_coupling_eV": 1.04, "spin_orbit_coupling_included": false, "bare_ionisation_energy_eV": 6.02, "bare_electron_affinity_eV": 4.47}, "film": {"formula": "YSi2", "space_group": "P6/mmm", "lattice_lengths_A": [4.067, 4.067, 3.975], "face": "(11-20)", "cells_in_the_ending": 1, "outer_planes_before_relaxing": "YSi₂, YSi₂ at 2.0 Å", "on_the_relaxed_bare_face": "each element's outermost atom lies at a depth of 0.0 Å for Si and 0.3 Å for Y", "note": "The lattice lengths are the unstrained crystal's, and the bare levels the strained film's.", "bare_work_function_eV": 3.77}, "fit": "4 cells of YSi₂(11-20) on 2 of BeP₂(110), with [0001] along [001], in 109.1 Å² and 264 atoms; the film is strained by +1.6% and −4.2% in the plane and +1.8% along its normal", "values": {"electron_barrier_eV": 0.77, "hole_barrier_eV": 0.78, "work_of_separation_J_per_m2": 0.87, "shortest_distance_across_A": 2.3, "interface_dipole_eV": -1.46}, "standard_errors": {}, "definitions": {"electron_barrier_eV": "The substrate's conduction edge less the Fermi level.", "hole_barrier_eV": "The Fermi level less the substrate's valence edge.", "work_of_separation_J_per_m2": "The energy to part the interface into two relaxed slabs, with the film still strained.", "shortest_distance_across_A": "The shortest distance between an atom of the substrate and one of the film.", "interface_dipole_eV": "How far joining raises the film's levels against the substrate's, from where a common vacuum level puts them."}, "search": ["the learned potential PET-MAD, with D3's dispersion, relaxed 32 placings, and has a work of separation of 1.02 J/m² for this one", "BeP₂ ends, before relaxing and in one cell of its face, in P₂, BeP at 0.3 Å, Be₂P₂ at 1.3 Å, BeP₃ at 2.5 Å", "YSi₂ ends, before relaxing and in one cell of its face, in YSi₂, YSi₂ at 2.0 Å"], "other_endings": [], "bonding": "shortest distance across 2.30 Å (Si–Be, the film's atom first); contacts within 1.17 times their covalent radii and 0.7 Å of both atoms' shortest: Si–Be 3.7 per nm² at 2.30–2.42 Å, Si–P 1.8 per nm² at 2.34–2.38 Å, Y–P 5.5 per nm² at 2.78–3.39 Å", "structure": {"cell_A": [[1.765, 7.705, 0.0], [-14.162, 0.0, 0.0], [0.0, 0.0, 53.76]], "symbols": "P P P Be Be Be P P Be P P P P P P Be P P Be Be Be P P P P P P Be Be Be P P Be P P P P P P Be P P Be Be Be P P P P P P Be Be Be P P Be P P P P P P Be P P Be Be Be P P P P P P Be Be Be P P Be P P P P P P Be P P Be Be Be P P P P P P Be Be Be P P Be P P P P P P Be P P Be Be Be P P P P P P Be Be Be P P Be P P P P P P Be P P Be Be Be P P P P P P Be Be Be P P Be P P P P P P Be P P Be Be Be P P P P P P Be Be Be P P Be P P P P P P Be P P Be Be Be P P P Y Si Si Y Si Si Y Si Si Y Si Si Y Si Si Y Si Si Y Si Si Y Si Si Y Si Si Y Si Si Y Si Si Y Si Si Y Si Si Y Si Si Y Si Si Y Si Si Y Si Si Y Si Si Y Si Si Y Si Si Y Si Si Y Si Si Y Si Si Y Si Si", "substrate_atoms": 192, "positions_from_the_learned_potential_A": [[-3.49, 3.69, 7.22], [-0.05, 3.72, 7.21], [-1.78, 5.0, 7.6], [-5.31, 4.61, 7.85], [-1.76, 1.06, 8.95], [-5.32, 1.08, 8.92], [-3.53, 2.12, 8.76], [-0.01, 2.13, 8.73], [-1.78, 5.63, 9.64], [-5.3, 5.74, 9.64], [-0.05, 6.91, 9.97], [-3.49, 6.94, 9.96], [-3.56, 2.83, 10.88], [0.02, 2.84, 10.87], [-1.78, 4.09, 11.11], [-5.31, 4.14, 11.1], [0.02, 7.7, 12.02], [-5.33, 0.03, 12.02], [-3.52, 1.15, 12.28], [-0.02, 1.19, 12.28], [-1.78, 4.8, 13.12], [-5.31, 4.85, 13.13], [-0.03, 6.06, 13.47], [-3.51, 6.08, 13.47], [-3.57, 2.04, 14.27], [0.03, 2.06, 14.27], [-1.78, 3.26, 14.61], [-5.31, 3.31, 14.62], [0.02, 6.95, 15.46], [-3.56, 6.97, 15.46], [-3.52, 0.38, 15.72], [-0.01, 0.42, 15.73], [-1.77, 4.0, 16.61], [-5.31, 4.06, 16.61], [-0.03, 5.28, 16.86], [-3.51, 5.3, 16.86], [-3.58, 1.19, 17.77], [0.03, 1.21, 17.78], [-1.78, 2.43, 18.02], [-5.31, 2.49, 18.02], [0.01, 6.07, 18.9], [-3.56, 6.11, 18.91], [-1.75, 7.23, 19.17], [-5.34, 7.25, 19.17], [-1.78, 3.18, 20.01], [-5.3, 3.22, 20.02], [-0.03, 4.43, 20.36], [-3.51, 4.45, 20.36], [-3.57, 0.41, 21.16], [0.03, 0.43, 21.16], [-1.78, 1.64, 21.5], [-5.31, 1.69, 21.52], [0.02, 5.33, 22.35], [-3.56, 5.35, 22.35], [-1.76, 6.47, 22.62], [-5.33, 6.5, 22.62], [-1.77, 2.38, 23.5], [-5.3, 2.44, 23.5], [-0.03, 3.66, 23.75], [-3.51, 3.68, 23.75], [-1.81, 7.27, 24.66], [-5.28, 7.29, 24.67], [-1.78, 0.81, 24.91], [-5.31, 0.87, 24.92], [0.01, 4.45, 25.79], [-3.56, 4.48, 25.8], [-1.75, 5.6, 26.06], [-5.34, 5.62, 26.07], [-1.78, 1.55, 26.9], [-5.3, 1.6, 26.92], [-0.03, 2.81, 27.25], [-3.51, 2.83, 27.26], [-1.81, 6.5, 28.05], [-5.29, 6.52, 28.06], [-1.78, 0.02, 28.39], [-5.31, 0.07, 28.41], [0.03, 3.7, 29.22], [-3.56, 3.74, 29.24], [-1.74, 4.84, 29.52], [-5.34, 4.86, 29.51], [-1.78, 0.73, 30.41], [-5.3, 0.79, 30.41], [-0.03, 2.0, 30.53], [-3.51, 2.06, 30.61], [-1.79, 5.64, 31.59], [-5.32, 5.66, 31.57], [-0.0, 6.92, 31.92], [-3.54, 6.87, 31.77], [-0.03, 2.84, 32.54], [-3.58, 2.88, 32.67], [-1.76, 3.96, 32.96], [-5.39, 3.91, 32.81], [-1.78, 0.03, 33.96], [-3.48, 7.49, 33.77], [0.05, 1.31, 34.1], [-3.58, 1.2, 34.08], [-10.57, 3.69, 7.22], [-7.13, 3.72, 7.21], [-8.86, 5.0, 7.6], [-12.39, 4.61, 7.85], [-8.84, 1.06, 8.95], [-12.4, 1.08, 8.92], [-10.61, 2.12, 8.76], [-7.09, 2.13, 8.73], [-8.86, 5.63, 9.64], [-12.39, 5.74, 9.64], [-7.14, 6.91, 9.97], [-10.57, 6.94, 9.96], [-10.65, 2.83, 10.88], [-7.06, 2.84, 10.87], [-8.86, 4.09, 11.11], [-12.39, 4.14, 11.1], [-7.06, 7.7, 12.02], [-12.41, 0.03, 12.02], [-10.6, 1.15, 12.28], [-7.1, 1.19, 12.28], [-8.86, 4.8, 13.12], [-12.39, 4.85, 13.13], [-7.11, 6.06, 13.47], [-10.59, 6.08, 13.47], [-10.65, 2.04, 14.27], [-7.05, 2.06, 14.27], [-8.86, 3.26, 14.61], [-12.39, 3.31, 14.62], [-7.06, 6.95, 15.46], [-10.64, 6.97, 15.46], [-10.6, 0.38, 15.72], [-7.09, 0.42, 15.73], [-8.86, 4.0, 16.61], [-12.39, 4.06, 16.61], [-7.11, 5.28, 16.86], [-10.59, 5.3, 16.86], [-10.66, 1.19, 17.77], [-7.05, 1.21, 17.78], [-8.86, 2.43, 18.02], [-12.39, 2.49, 18.02], [-7.07, 6.07, 18.9], [-10.64, 6.11, 18.91], [-8.84, 7.23, 19.17], [-12.42, 7.25, 19.17], [-8.86, 3.18, 20.01], [-12.39, 3.22, 20.02], [-7.11, 4.43, 20.36], [-10.59, 4.45, 20.36], [-10.65, 0.41, 21.16], [-7.05, 0.43, 21.16], [-8.86, 1.64, 21.5], [-12.39, 1.69, 21.52], [-7.06, 5.33, 22.35], [-10.64, 5.35, 22.35], [-8.84, 6.47, 22.62], [-12.41, 6.5, 22.62], [-8.86, 2.38, 23.5], [-12.39, 2.44, 23.5], [-7.11, 3.66, 23.75], [-10.59, 3.68, 23.75], [-8.89, 7.27, 24.66], [-12.37, 7.29, 24.67], [-8.86, 0.81, 24.91], [-12.39, 0.87, 24.92], [-7.07, 4.45, 25.79], [-10.64, 4.48, 25.8], [-8.83, 5.6, 26.06], [-12.42, 5.62, 26.07], [-8.86, 1.55, 26.9], [-12.38, 1.6, 26.92], [-7.11, 2.81, 27.25], [-10.59, 2.83, 27.26], [-8.89, 6.5, 28.05], [-12.37, 6.52, 28.06], [-8.86, 0.02, 28.39], [-12.39, 0.07, 28.41], [-7.07, 3.68, 29.24], [-10.66, 3.75, 29.22], [-8.84, 4.83, 29.49], [-12.42, 4.89, 29.55], [-8.86, 0.78, 30.39], [-12.35, 0.81, 30.41], [-7.11, 2.03, 30.67], [-10.58, 2.1, 30.62], [-8.88, 5.63, 31.54], [-12.38, 5.68, 31.64], [-7.13, 6.9, 31.78], [-10.62, 6.91, 31.82], [-7.13, 2.74, 32.78], [-10.64, 2.99, 32.68], [-8.79, 4.05, 33.04], [-12.49, 3.96, 33.0], [-7.26, 7.5, 33.82], [-12.36, 0.02, 33.79], [-7.11, 0.91, 34.09], [-10.6, 1.3, 34.0], [-0.5, 1.19, 46.29], [-1.35, 7.57, 46.55], [-11.16, 6.36, 46.55], [-3.82, 2.15, 44.46], [-12.2, 6.63, 44.45], [-0.31, 7.31, 44.45], [-0.5, 1.19, 42.39], [-1.39, 7.59, 42.41], [-11.12, 6.34, 42.4], [-3.82, 2.2, 40.42], [-12.28, 6.65, 40.38], [-0.38, 7.34, 40.22], [-0.49, 1.12, 38.36], [-1.24, 7.54, 37.8], [-10.98, 6.15, 38.42], [-3.92, 2.42, 36.53], [-12.15, 6.5, 36.39], [-0.28, 6.4, 35.8], [-6.26, 6.97, 46.29], [-8.87, 5.65, 46.55], [-4.52, 4.43, 46.55], [-11.34, 0.22, 44.46], [-5.56, 4.7, 44.45], [-7.83, 5.38, 44.45], [-6.25, 6.97, 42.39], [-8.91, 5.66, 42.41], [-4.48, 4.42, 42.4], [-11.37, 0.22, 40.43], [-5.66, 4.79, 40.42], [-7.95, 5.44, 40.2], [-6.24, 7.06, 38.38], [-8.13, 5.34, 37.1], [-4.53, 4.49, 38.4], [-11.29, 0.06, 36.42], [-6.02, 4.85, 36.0], [-8.01, 5.5, 34.73], [0.38, 5.04, 46.29], [-2.23, 3.72, 46.55], [-12.04, 2.5, 46.55], [-2.93, 6.0, 44.46], [-13.08, 2.77, 44.45], [-1.19, 3.46, 44.45], [0.39, 5.04, 42.39], [-2.27, 3.74, 42.41], [-12.0, 2.49, 42.4], [-2.92, 6.01, 40.37], [-13.0, 2.71, 40.2], [-1.11, 3.41, 40.39], [0.39, 5.01, 38.42], [-2.23, 3.8, 38.33], [-12.42, 2.58, 37.51], [-3.32, 6.14, 36.33], [-13.35, 3.19, 35.32], [-1.29, 4.25, 35.33], [-7.14, 3.11, 46.29], [-9.76, 1.79, 46.55], [-5.4, 0.58, 46.55], [-10.46, 4.08, 44.46], [-6.44, 0.85, 44.45], [-8.71, 1.53, 44.45], [-7.14, 3.11, 42.39], [-9.79, 1.81, 42.41], [-5.36, 0.56, 42.4], [-10.48, 4.08, 40.47], [-6.46, 0.86, 40.39], [-8.71, 1.52, 40.38], [-7.14, 3.1, 38.49], [-10.1, 1.98, 38.43], [-5.24, 0.55, 38.38], [-10.44, 3.95, 36.01], [-6.55, 1.17, 36.32], [-8.81, 1.58, 36.56]], "relaxed_positions_A": [[-3.49, 3.69, 7.22], [-0.05, 3.72, 7.21], [-1.78, 5.0, 7.6], [-5.31, 4.61, 7.85], [-1.76, 1.06, 8.95], [-5.32, 1.08, 8.92], [-3.53, 2.12, 8.76], [-0.01, 2.13, 8.73], [-1.78, 5.63, 9.64], [-5.3, 5.74, 9.64], [-0.05, 6.91, 9.97], [-3.49, 6.94, 9.96], [-3.56, 2.83, 10.88], [0.02, 2.84, 10.87], [-1.78, 4.09, 11.11], [-5.31, 4.14, 11.1], [0.02, 7.7, 12.02], [-5.33, 0.03, 12.02], [-3.52, 1.15, 12.28], [-0.02, 1.19, 12.28], [-1.78, 4.8, 13.12], [-5.31, 4.85, 13.13], [-0.03, 6.06, 13.47], [-3.51, 6.08, 13.47], [-3.57, 2.04, 14.27], [0.03, 2.06, 14.27], [-1.78, 3.26, 14.61], [-5.31, 3.31, 14.62], [0.02, 6.95, 15.46], [-3.56, 6.97, 15.46], [-3.52, 0.38, 15.72], [-0.01, 0.42, 15.73], [-1.77, 4.0, 16.61], [-5.31, 4.06, 16.61], [-0.03, 5.28, 16.86], [-3.51, 5.3, 16.86], [-3.58, 1.19, 17.77], [0.03, 1.21, 17.78], [-1.78, 2.43, 18.02], [-5.31, 2.49, 18.02], [0.01, 6.07, 18.9], [-3.56, 6.11, 18.91], [-1.75, 7.23, 19.17], [-5.34, 7.25, 19.17], [-1.78, 3.18, 20.01], [-5.3, 3.22, 20.02], [-0.03, 4.43, 20.36], [-3.51, 4.45, 20.36], [-3.57, 0.41, 21.16], [0.03, 0.43, 21.16], [-1.78, 1.64, 21.5], [-5.31, 1.69, 21.52], [0.02, 5.33, 22.35], [-3.56, 5.35, 22.35], [-1.76, 6.47, 22.62], [-5.33, 6.5, 22.62], [-1.77, 2.38, 23.5], [-5.3, 2.44, 23.5], [-0.03, 3.66, 23.75], [-3.51, 3.68, 23.75], [-1.81, 7.27, 24.66], [-5.28, 7.29, 24.67], [-1.78, 0.81, 24.91], [-5.31, 0.87, 24.92], [0.01, 4.45, 25.79], [-3.56, 4.48, 25.8], [-1.75, 5.6, 26.06], [-5.34, 5.62, 26.07], [-1.78, 1.55, 26.9], [-5.3, 1.6, 26.92], [-0.03, 2.81, 27.25], [-3.51, 2.83, 27.26], [-1.81, 6.5, 28.05], [-5.29, 6.52, 28.06], [-1.78, 0.02, 28.39], [-5.31, 0.07, 28.41], [0.03, 3.71, 29.21], [-3.56, 3.74, 29.24], [-1.74, 4.85, 29.53], [-5.34, 4.86, 29.5], [-1.78, 0.73, 30.41], [-5.31, 0.8, 30.4], [-0.03, 2.0, 30.53], [-3.51, 2.06, 30.6], [-1.79, 5.65, 31.59], [-5.32, 5.68, 31.56], [-0.0, 6.93, 31.92], [-3.53, 6.89, 31.78], [-0.02, 2.85, 32.52], [-3.57, 2.87, 32.65], [-1.76, 3.98, 32.95], [-5.39, 3.89, 32.73], [-1.77, 0.06, 33.95], [-3.48, 7.5, 33.78], [0.04, 1.32, 34.09], [-3.58, 1.22, 34.07], [-10.57, 3.69, 7.22], [-7.13, 3.72, 7.21], [-8.86, 5.0, 7.6], [-12.39, 4.61, 7.85], [-8.84, 1.06, 8.95], [-12.4, 1.08, 8.92], [-10.61, 2.12, 8.76], [-7.09, 2.13, 8.73], [-8.86, 5.63, 9.64], [-12.39, 5.74, 9.64], [-7.14, 6.91, 9.97], [-10.57, 6.94, 9.96], [-10.65, 2.83, 10.88], [-7.06, 2.84, 10.87], [-8.86, 4.09, 11.11], [-12.39, 4.14, 11.1], [-7.06, 7.7, 12.02], [-12.41, 0.03, 12.02], [-10.6, 1.15, 12.28], [-7.1, 1.19, 12.28], [-8.86, 4.8, 13.12], [-12.39, 4.85, 13.13], [-7.11, 6.06, 13.47], [-10.59, 6.08, 13.47], [-10.65, 2.04, 14.27], [-7.05, 2.06, 14.27], [-8.86, 3.26, 14.61], [-12.39, 3.31, 14.62], [-7.06, 6.95, 15.46], [-10.64, 6.97, 15.46], [-10.6, 0.38, 15.72], [-7.09, 0.42, 15.73], [-8.86, 4.0, 16.61], [-12.39, 4.06, 16.61], [-7.11, 5.28, 16.86], [-10.59, 5.3, 16.86], [-10.66, 1.19, 17.77], [-7.05, 1.21, 17.78], [-8.86, 2.43, 18.02], [-12.39, 2.49, 18.02], [-7.07, 6.07, 18.9], [-10.64, 6.11, 18.91], [-8.84, 7.23, 19.17], [-12.42, 7.25, 19.17], [-8.86, 3.18, 20.01], [-12.39, 3.22, 20.02], [-7.11, 4.43, 20.36], [-10.59, 4.45, 20.36], [-10.65, 0.41, 21.16], [-7.05, 0.43, 21.16], [-8.86, 1.64, 21.5], [-12.39, 1.69, 21.52], [-7.06, 5.33, 22.35], [-10.64, 5.35, 22.35], [-8.84, 6.47, 22.62], [-12.41, 6.5, 22.62], [-8.86, 2.38, 23.5], [-12.39, 2.44, 23.5], [-7.11, 3.66, 23.75], [-10.59, 3.68, 23.75], [-8.89, 7.27, 24.66], [-12.37, 7.29, 24.67], [-8.86, 0.81, 24.91], [-12.39, 0.87, 24.92], [-7.07, 4.45, 25.79], [-10.64, 4.48, 25.8], [-8.83, 5.6, 26.06], [-12.42, 5.62, 26.07], [-8.86, 1.55, 26.9], [-12.38, 1.6, 26.92], [-7.11, 2.81, 27.25], [-10.59, 2.83, 27.26], [-8.89, 6.5, 28.05], [-12.37, 6.52, 28.06], [-8.86, 0.02, 28.39], [-12.39, 0.07, 28.41], [-7.07, 3.69, 29.24], [-10.66, 3.75, 29.22], [-8.85, 4.83, 29.5], [-12.42, 4.89, 29.55], [-8.86, 0.78, 30.38], [-12.35, 0.81, 30.4], [-7.11, 2.03, 30.65], [-10.58, 2.11, 30.62], [-8.89, 5.62, 31.55], [-12.37, 5.69, 31.64], [-7.13, 6.91, 31.78], [-10.62, 6.93, 31.83], [-7.13, 2.73, 32.76], [-10.63, 3.01, 32.68], [-8.79, 4.05, 33.04], [-12.48, 3.97, 32.99], [-7.25, 7.51, 33.82], [-12.37, 0.02, 33.81], [-7.11, 0.92, 34.09], [-10.59, 1.29, 33.99], [-0.47, 1.16, 46.34], [-1.32, 7.54, 46.6], [-11.13, 6.32, 46.6], [-3.79, 2.12, 44.51], [-12.17, 6.59, 44.5], [-0.28, 7.28, 44.5], [-0.47, 1.15, 42.43], [-1.36, 7.55, 42.45], [-11.09, 6.31, 42.45], [-3.8, 2.17, 40.49], [-12.28, 6.62, 40.42], [-0.38, 7.31, 40.24], [-0.47, 1.09, 38.45], [-1.24, 7.58, 37.83], [-10.99, 6.16, 38.47], [-3.92, 2.4, 36.57], [-12.14, 6.44, 36.42], [-0.29, 6.43, 35.8], [-6.22, 6.93, 46.34], [-8.84, 5.61, 46.6], [-4.49, 4.4, 46.6], [-11.31, 0.19, 44.51], [-5.53, 4.67, 44.5], [-7.8, 5.35, 44.5], [-6.22, 6.93, 42.43], [-8.88, 5.63, 42.45], [-4.45, 4.38, 42.45], [-11.36, 0.19, 40.49], [-5.66, 4.76, 40.45], [-7.94, 5.41, 40.21], [-6.25, 7.07, 38.43], [-8.13, 5.34, 37.12], [-4.55, 4.49, 38.42], [-11.29, 0.03, 36.41], [-6.0, 4.87, 36.06], [-7.98, 5.48, 34.72], [0.41, 5.01, 46.34], [-2.2, 3.69, 46.6], [-12.01, 2.47, 46.6], [-2.9, 5.97, 44.51], [-13.05, 2.74, 44.5], [-1.16, 3.42, 44.5], [0.42, 5.01, 42.43], [-2.24, 3.7, 42.45], [-11.97, 2.46, 42.45], [-2.91, 5.98, 40.45], [-12.99, 2.71, 40.21], [-1.09, 3.37, 40.41], [0.39, 5.0, 38.44], [-2.24, 3.78, 38.38], [-12.43, 2.54, 37.49], [-3.29, 6.16, 36.38], [-13.37, 3.22, 35.32], [-1.33, 4.27, 35.31], [-7.11, 3.08, 46.34], [-9.73, 1.76, 46.6], [-5.37, 0.54, 46.6], [-10.43, 4.04, 44.51], [-6.41, 0.81, 44.5], [-8.68, 1.5, 44.5], [-7.11, 3.08, 42.43], [-9.76, 1.78, 42.45], [-5.33, 0.53, 42.45], [-10.47, 4.06, 40.52], [-6.46, 0.84, 40.45], [-8.71, 1.49, 40.4], [-7.14, 3.06, 38.55], [-10.12, 1.95, 38.46], [-5.29, 0.56, 38.42], [-10.45, 3.89, 35.95], [-6.53, 1.17, 36.34], [-8.8, 1.59, 36.6]], "largest_force_eV_per_A": 0.03}, "notes_on_the_results": {"warnings": ["The joined cell has rearranged, moving an atom of Si in YSi₂ by 1.6 Å, and another search could end elsewhere."]}, "run_times": ["structure search with the learned potential PET-MAD and D3 (264 atoms): 809 s on 16 vCPUs (AMD EPYC).", "r²SCAN+rVV10 potentials and edges of a bulk crystal in our DFT code (24 atoms): 6 s on 16 vCPUs (AMD EPYC).", "HSE06 band edges of a bulk crystal in our DFT code (24 atoms): 12 s on 16 vCPUs (AMD EPYC).", "r²SCAN+rVV10 relaxation of a slab in our DFT code, 3 runs (72 to 264 atoms): 74 to 596 s each on 16 vCPUs (AMD EPYC, Intel Xeon).", "r²SCAN+rVV10 single point of a slab in our DFT code, 3 runs (72 to 264 atoms): 50 to 291 s each on 16 vCPUs (AMD EPYC, Intel Xeon)."]}